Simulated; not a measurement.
{"film": "amorphous In–Si oxide (In:Si = 5:1)", "defect": "an oxygen vacancy", "series": "Oxygen vacancies in amorphous In–Si oxide (In:Si = 5:1), from site to site", "method": "Plane-wave PAW DFT in our DFT code, at the one k-point (¼, ¼, ¼) and at the film's own fixed lattice. r²SCAN found the structures, with the middle of a smooth cutoff at 330 eV in the searches and then at 540 eV. HSE06, DD-PBE0 and HISS are single points at those structures, at 510 eV. DD-PBE0 has 1/ε∞ = 0.274 of exact exchange, by the film's calculated ε∞, and HISS is a double range-separated hybrid. An even number of electrons was relaxed without spin, and then tested for a lower magnetic state in r²SCAN, but in the hybrids only at saddles with a narrow gap. \"HSE06, relaxed\" is no single point, but has each structure converged again in HSE06. At each charge DFT relaxed starting structures about the site, and for a full shell that stayed there a learned potential proposed more. The lowest form at the site was taken, which needn't be the lowest in the cell. Where hops were searched, it then settled, step by step, into any lower minimum that it reaches with its electrons kept, either over less than 0.2 eV or, if that minimum is no hop away, by a way no higher than its lowest hop. Values are for the settled form unless they say otherwise. A vacancy lies at that O site of the perfect film which is left over when all O are matched to those by the least movement, so it can move while trapped electrons stay on some of the same metals. An ionised one often settles at another site, and its main level then includes that move. Annealing, which wasn't done, would let an ionised one find lower sites and the glass close up further about it, and so raise its levels. Where no other start held two electrons, some moved metals or an O by 1 to 3 Å to make room for them, and how fast such a form arises is unknown. A hop moves an O or H by over 1.5 Å to another site, or changes what an H is bonded to. It keeps any trapped electrons at every minimum and saddle on its way, and in r²SCAN has a barrier back of at least 0.15 eV. Its barrier is r²SCAN's highest saddle over the start, with no zero-point energy or correction for images. Where it has several, those within 0.1 eV of that one were tested too, and some lower ones, as where its prefactor is large. Its rate adds the waiting time over any of them that lengthens the wait by a quarter or more in some method. An untested one may still be the slowest. A rate is along that one way, and counts no time in any minimum but the start. A hop's end may fall further. A single hop may be undone, so these aren't the activation energies of diffusion. Climbing-image nudged elastic bands (NEBs) ran towards the likeliest neighbouring minima. A saddle was sought at each hump, and any that converged was relaxed down both sides, until saddles, or NEBs with no hump, joined the two ends, or a few rounds had run. The lowest hops found are given, with each sort of end in turn. Rates are from harmonic transition-state theory with quantum modes and no thermal expansion, times Skodje and Truhlar's tunnelling factor for a parabolic barrier. A prefactor is one saddle's rate divided by exp(−barrier/kT), so it includes the zero-point energy, which the barrier leaves out. Every method's rate has r²SCAN's prefactor, in which any other mode within 15 cm⁻¹ of zero counts as 15. The modes are the whole cell's, at the lower cutoff. Structures and charges are r²SCAN's. A metal counts as bonded to O and to H within 2.65 and 2.45 Å for In and 2.15 and 1.95 Å for Si. A bond to O is broken or made if it passes that by 0.15 Å on both sides. Coordinates are in Å from the O, the vacant site, the H or the middle of two H.", "film's_making": "The film is modelled by 6 cubic and periodic cells of 155 atoms, with no surface and no hydrogen of their own. They're fully oxidised (In at +3, Si at +4), so no cation dopes them, and they have no carriers. A learned potential cooled each from a melt, at 30 K/ps from 1,900 to 700 K, at no pressure. Its cations began mixed at random, and cells so small can't show whether they would separate. r²SCAN relaxed the cells to zero pressure, though a cube keeps a shear stress, mostly of 1 to 2 GPa, and aged them: it put a vacancy (neutral, and +2) or a proton at each O, or a hydride beside each metal atom, relaxed, undid that and relaxed again, and kept forms that were over 0.04 eV lower with no O–O or metal–metal bond. A wider search can still find lower ones. A sputtered or ALD film isn't made so, and its structure may differ.", "known_errors": "A random sample of defects was repeated, across some tens of amorphous oxides of In or Sn with various other cations. At the same structures, 55 r²SCAN barriers differed in VASP by 0.04 eV (root mean square; 5% of their mean). Against the RPA at the same structures, 227 barriers differed by 14% of their mean in r²SCAN, 8% in HSE06, 7% in DD-PBE0 and 18% in HISS (root mean squares). On average r²SCAN's were 7% lower, and HISS's 7% higher. The following tests are of the same methods in amorphous In–Ga–Zn oxides, and not in this film. At 34 sites r²SCAN's search was repeated with twice the effort and another seed. Of their 50 lowest barriers, 37 stayed within 0.05 eV. The rest moved by a median of 24%, and three several-fold, mostly as the defect began in another form. At the full cutoff and with opposite finite differences, 12 hops' r²SCAN prefactors moved by 0.08 of a decade (root mean square; 20%), but the harmonic approximation itself wasn't tested. Converged again in cells eight times as large, in r²SCAN at the lower cutoff, 61 barriers moved by 0.10 eV (root mean square; 12% of their mean), and most where the defect rearranges the film widely. Nine more had saddles whose filled level lay over r²SCAN's conduction edge or within 0.3 eV of it, and at least four of those ionised. Even with their electrons kept at the defect, the nine fell by 25% on average (17% in HSE06 at those structures), and two by over 75%. ", "lab_check": "Nothing that this method gives for defects in this film has been checked against measurements. Against six measured amorphous oxides with Sn or Mg, HSE06's gaps were on average 31% too narrow, and HISS's and DD-PBE0's 12 and 15% off (root mean squares). What follows is of the same method in oxides of In, Ga and Zn alone. We found no measured barrier or rate that is known to be this defect's, so these values are unchecked. Models of films' anneals and transistors' drift that were built on like calculations have missed their tests against measurements.", "cell": {"atoms": "In50 Si10 O95", "side_Å": 12.66, "film's_density_g/cm³": 6.14}, "site": "cell 4, site 76 (In2Si), an O that was chosen at random, apart from its cell's others", "charges": [{"charge": "+2", "start": {"vacant_O_site_in_the_perfect_film": {"its_metals_(and_how_many_O_each_has)": "Si at 1.65 Å (4 O), In at 2.10 Å (4 O), In at 2.15 Å (6 O)", "Bader_charge_e": -1.48, "electron's_potential_energy_over_the_mean_at_O_eV": -0.76}}, "search": "18 relaxations at neighbouring places, 64 NEBs and 68 saddles", "hops": [{"hop": "the vacancy moves", "saddles_on_the_way": 1, "film's_change": {"furthest_move": "O by 2.35 Å", "move_over_0.5_Å": "6 O, 3 In and 1 Si", "bonds_broken": "9 In–O", "bonds_made": "9 In–O"}, "saddle": {"its_unstable_mode_moves_most": "O", "moving_O's_metals": "Si at 1.59 Å (4 O), In at 2.14 Å (5 O)", "atoms_within_3.5_Å_of_the_moving_O_xyz": "O 0.00 0.00 0.00; Si 0.86 -0.82 1.06; In -0.64 1.98 -0.50; O 0.37 -2.36 0.94; O -0.56 1.05 -2.34; O 2.50 -0.66 0.81; O 1.09 2.39 0.74; O 0.79 -0.28 2.62; In 1.07 -0.34 -2.60; O -0.47 -1.75 -2.35; In -0.63 -3.02 -0.78; In 2.82 1.52 -0.19; O 2.47 1.18 -2.16", "imaginary_wavenumber_cm⁻¹": 84}, "end": {"metals_about_the_emptied_site": "In3"}, "end_over_the_start_eV": {"r²SCAN": -0.52, "HSE06": -0.6, "DD-PBE0": -0.64, "HISS": -0.75, "HSE06, relaxed": -0.63}, "barrier_eV": {"r²SCAN": 0.68, "HSE06": 0.73, "DD-PBE0": 0.72, "HISS": 0.78, "HSE06, relaxed": 0.73}, "barrier's_range_across_methods": {"eV": 0.1, "percent_of_their_mean": 14}, "zero-point_change_eV": 0.01, "rates": {"100 °C": {"prefactor_THz": 3.1, "log10_of_the_rate_per_second": {"r²SCAN": 3.3, "HSE06": 2.7, "DD-PBE0": 2.7, "HISS": 2.0, "HSE06, relaxed": 2.6}, "range_in_decades": 1.4}, "250 °C": {"prefactor_THz": 3.6, "log10_of_the_rate_per_second": {"r²SCAN": 6.0, "HSE06": 5.6, "DD-PBE0": 5.6, "HISS": 5.0, "HSE06, relaxed": 5.5}, "range_in_decades": 1.0}, "400 °C": {"prefactor_THz": 3.9, "log10_of_the_rate_per_second": {"r²SCAN": 7.5, "HSE06": 7.1, "DD-PBE0": 7.2, "HISS": 6.7, "HSE06, relaxed": 7.1}, "range_in_decades": 0.8}}}, {"hop": "the vacancy moves", "saddles_on_the_way": 1, "film's_change": {"furthest_move": "O by 1.69 Å", "move_over_0.5_Å": "14 O, 1 Si and 5 In", "bonds_broken": "13 In–O", "bonds_made": "9 In–O"}, "saddle": {"its_unstable_mode_moves_most": "In", "moving_O's_metals": "In at 2.08 Å (5 O), In at 2.12 Å (5 O), In at 2.20 Å (6 O)", "atoms_within_3.5_Å_of_the_moving_O_xyz": "O 0.00 0.00 0.00; In 0.06 -1.78 -1.06; In -1.16 1.39 -1.09; In -0.40 -0.55 2.10; O 1.74 -0.56 1.94; O -2.51 -0.26 -1.16; O -0.29 1.61 2.31; O 1.74 -0.90 -2.06; In 2.61 0.75 -1.17; O -2.77 -0.18 1.54; In 1.56 2.40 1.56; O 1.53 2.38 -1.93; Si 2.82 -1.58 1.32", "imaginary_wavenumber_cm⁻¹": 51}, "end": {"metals_about_the_emptied_site": "In3"}, "end_over_the_start_eV": {"r²SCAN": 0.63, "HSE06": 0.8, "DD-PBE0": 0.84, "HISS": 1.03}, "barrier_eV": {"r²SCAN": 0.86, "HSE06": 1.05, "DD-PBE0": 1.09, "HISS": 1.3, "HSE06, relaxed": 1.03}, "barrier's_range_across_methods": {"eV": 0.45, "percent_of_their_mean": 42}, "zero-point_change_eV": -0.07, "rates": {"100 °C": {"prefactor_THz": 470.0, "log10_of_the_rate_per_second": {"r²SCAN": 3.1, "HSE06": 0.5, "DD-PBE0": -0.1, "HISS": -2.9, "HSE06, relaxed": 0.8}, "range_in_decades": 6.0}, "250 °C": {"prefactor_THz": 380.0, "log10_of_the_rate_per_second": {"r²SCAN": 6.3, "HSE06": 4.5, "DD-PBE0": 4.0, "HISS": 2.0, "HSE06, relaxed": 4.7}, "range_in_decades": 4.3}, "400 °C": {"prefactor_THz": 340.0, "log10_of_the_rate_per_second": {"r²SCAN": 8.1, "HSE06": 6.7, "DD-PBE0": 6.3, "HISS": 4.8, "HSE06, relaxed": 6.8}, "range_in_decades": 3.3}}, "notes": ["At the end, relaxing in HSE06 led to another structure, with a move of 0.9 Å, so that has no value."]}, {"hop": "the vacancy moves", "saddles_on_the_way": 1, "at_the_highest": "a rearrangement on the way", "film's_change": {"furthest_move": "O by 2.03 Å", "move_over_0.5_Å": "15 O, 7 In and 2 Si", "bonds_broken": "10 In–O and 1 Si–O", "bonds_made": "7 In–O and 1 Si–O"}, "saddle": {"its_unstable_mode_moves_most": "Si", "moving_O's_metals": "In at 2.03 Å (4 O), In at 2.12 Å (5 O)", "atoms_within_3.5_Å_of_the_moving_O_xyz": "O 0.00 0.00 0.00; In -1.53 0.75 1.11; In -0.56 -1.10 -1.72; Si 1.82 -1.17 0.10; O 0.73 -2.32 -0.35; O 2.48 -0.24 -1.06; O -0.58 2.47 -1.14; O 2.35 -0.61 1.57; O 0.48 0.38 -3.06; O -2.29 -2.28 0.61; In 1.10 2.20 -2.36; O -1.53 2.85 1.33", "imaginary_wavenumber_cm⁻¹": 230}, "end": {"metals_about_the_emptied_site": "In2Si"}, "end_over_the_start_eV": {"r²SCAN": 0.75, "HSE06": 0.72, "DD-PBE0": 0.73, "HISS": 0.78, "HSE06, relaxed": 0.69}, "barrier_eV": {"r²SCAN": 1.51, "HSE06": 1.58, "DD-PBE0": 1.61, "HISS": 1.77, "HSE06, relaxed": 1.56}, "barrier's_range_across_methods": {"eV": 0.26, "percent_of_their_mean": 16}, "zero-point_change_eV": -0.05, "rates": {"100 °C": {"prefactor_THz": 57.0, "log10_of_the_rate_per_second": {"r²SCAN": -6.7, "HSE06": -7.6, "DD-PBE0": -8.0, "HISS": -10.2, "HSE06, relaxed": -7.3}, "range_in_decades": 3.5}, "250 °C": {"prefactor_THz": 46.0, "log10_of_the_rate_per_second": {"r²SCAN": -0.9, "HSE06": -1.5, "DD-PBE0": -1.9, "HISS": -3.4, "HSE06, relaxed": -1.4}, "range_in_decades": 2.5}, "400 °C": {"prefactor_THz": 42.0, "log10_of_the_rate_per_second": {"r²SCAN": 2.3, "HSE06": 1.8, "DD-PBE0": 1.6, "HISS": 0.4, "HSE06, relaxed": 1.9}, "range_in_decades": 2.0}}}]}, {"charge": "0", "start": {"vacant_O_site_in_the_perfect_film": {"its_metals_(and_how_many_O_each_has)": "Si at 1.65 Å (4 O), In at 2.10 Å (4 O), In at 2.15 Å (6 O)", "Bader_charge_e": -1.48, "electron's_potential_energy_over_the_mean_at_O_eV": -0.76}, "trapped_electrons": {"of_the_highest_filled_level": "In with 3 O has 16% (and gains 0.54 e), Si with 3 O has 14% (and gains 0.71 e)", "closest_of_those_metals": "In–Si at 2.74 Å, against 3.17 in the perfect film"}}, "search": "13 relaxations at neighbouring places, 14 NEBs and 16 saddles", "ionising": "It can give electrons to the conduction band. In r²SCAN the lowest such way found has its top 0.80 eV over the start. That is only an upper bound, and has no rate, since the band lies well over its true edge at this k-point. That way is lower than any hop that was found at this charge, so in r²SCAN it would probably ionise first.", "hops": [{"hop": "the vacancy moves", "saddles_on_the_way": 1, "film's_change": {"furthest_move": "O by 2.26 Å", "move_over_0.5_Å": "9 O, 4 In and 1 Si", "bonds_broken": "7 In–O", "bonds_made": "4 In–O and 1 Si–O"}, "saddle": {"its_unstable_mode_moves_most": "O", "moving_O's_metals": "In at 2.10 Å (6 O), In at 2.12 Å (3 O), In at 2.29 Å (6 O)", "atoms_within_3.5_Å_of_the_moving_O_xyz": "O 0.00 0.00 0.00; In -1.58 1.21 0.67; In 1.04 -1.70 0.72; Si -1.34 -1.64 -0.80; In 0.14 0.73 -2.17; O -2.31 -0.86 0.22; O 2.06 0.22 -1.46; O -1.00 -1.07 -2.26; O -1.77 1.65 -1.51; O -0.92 1.05 2.83; O 0.76 -1.34 2.78; In 3.03 1.35 -0.11; O -0.81 3.17 0.66; O 3.13 -1.32 0.61", "imaginary_wavenumber_cm⁻¹": 200}, "end": {"trapped_electrons": {"of_the_highest_filled_level": "In with 4 O has 24% (and gains 0.64 e), In with 3 O has 17% (and gains 0.44 e)", "closest_of_those_metals": "In–In at 2.89 Å, against 3.66 in the perfect film"}, "metals_about_the_emptied_site": "In4"}, "end_over_the_start_eV": {"r²SCAN": 0.07, "HSE06": 0.05, "DD-PBE0": 0.08, "HISS": 0.17, "HSE06, relaxed": 0.11}, "barrier_eV": {"r²SCAN": 1.79, "HSE06": 1.92, "DD-PBE0": 1.97, "HISS": 2.18, "HSE06, relaxed": 1.96}, "barrier's_range_across_methods": {"eV": 0.38, "percent_of_their_mean": 20}, "zero-point_change_eV": -0.04, "rates": {"100 °C": {"prefactor_THz": 10.0, "log10_of_the_rate_per_second": {"r²SCAN": -11.2, "HSE06": -12.9, "DD-PBE0": -13.6, "HISS": -16.4, "HSE06, relaxed": -13.5}, "range_in_decades": 5.2}, "250 °C": {"prefactor_THz": 9.0, "log10_of_the_rate_per_second": {"r²SCAN": -4.3, "HSE06": -5.5, "DD-PBE0": -6.0, "HISS": -8.0, "HSE06, relaxed": -5.9}, "range_in_decades": 3.7}, "400 °C": {"prefactor_THz": 8.5, "log10_of_the_rate_per_second": {"r²SCAN": -0.5, "HSE06": -1.5, "DD-PBE0": -1.8, "HISS": -3.4, "HSE06, relaxed": -1.8}, "range_in_decades": 2.9}}}], "notes": ["The search went on past any minimum in which its electrons stayed on the same two metals, or in the same lone pair of a Sn, Sb or Ge, and counted that as its own site."]}], "note_on_the_runs": "A run of rough relaxations has up to four, with the time of all and the steps of the longest.", "run_times": ["rough r²SCAN relaxations of a search, in our DFT code, 10 runs (154 atoms): 70 to 647 s each on 4 vCPUs (AMD EPYC).", "rough r²SCAN bands, with their saddles and descents, in our DFT code, 78 runs (154 atoms): 175 to 6,926 s each on 4 vCPUs (AMD EPYC, AMD EPYC 9755, Intel Xeon).", "r²SCAN saddle search and single point, in our DFT code, 5 runs (154 atoms): 290 to 654 s each on 8 vCPUs (AMD EPYC, Intel Xeon).", "single points in HSE06, DD-PBE0, HISS, with the search for lower states, in our DFT code, 8 runs (154 atoms): 39 to 92 s each on one H100.", "HSE06 saddle search and single point, in our DFT code, 4 runs (154 atoms): 26 to 47 s each on one H100.", "r²SCAN relaxation and single point, in our DFT code, 4 runs (154 atoms): 248 to 558 s each on 8 vCPUs (AMD EPYC, Intel Xeon).", "HSE06 relaxation and single point, in our DFT code, 4 runs (154 atoms): 22 to 30 s each on one H100.", "the whole cell's rough r²SCAN force constants, by finite differences, in our DFT code, 6 runs (154 atoms): 140 to 222 s each on one H100."]}